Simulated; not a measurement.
{"series": "On SrF₂(111), one Sr atom takes one NH₃ after another", "what_changes": "their number", "about": "These values are gathered from the members' own records, and the series may have further members that aren't given here. A pair of members is compared in the methods that have both. The methods disagree on it if two put it in opposite orders, each by more than any stated margin, and it's otherwise too close to tell if one is within that margin. Signs are counted likewise. A percentage is null where the mean size is within the margin. Agreement between methods doesn't show that they're right.", "quantities": [{"quantity": "the energy of the whole removal from this site, in eV", "methods_and_checks": ["A model of a step in thermal atomic layer etching. Materials and reagents are varied systematically, so this pair needn't be a known or workable etch. Each value is the energy of its equation's right side less the left, so a large positive one is a very unfavourable step. What isn't in square brackets is a gas. Each gas is the one written molecule, though some would condense or form dimers, as those of Al and Ga do strongly. Plane-wave PAW DFT, with no zero-point terms. Learned potentials proposed the structures, r²SCAN+rVV10 converged them, and any other method is a single point on those. RPBE has no dispersion term, so can put a state that dispersion binds, as it does a large adsorbed molecule, far too high. This sort of step hasn't been checked against measurements on surfaces. With two or more ligands on the atom, one search alone can miss a far lower form. "], "members": [{"member": "1", "note": "[surface] + NH₃ → [vacancy] + SrF₂(NH₃).", "r²SCAN+rVV10": 5.93, "HSE06-D3(BJ)": 5.81, "rev-vdW-DF2": 5.41, "RPBE": 4.39, "ωB97M-V": 6.02}, {"member": "2", "note": "[surface] + 2 NH₃ → [vacancy] + SrF₂(NH₃)₂.", "r²SCAN+rVV10": 5.11, "HSE06-D3(BJ)": 5.01, "rev-vdW-DF2": 4.65, "RPBE": 3.79, "ωB97M-V": 5.2}], "agreement": {"margin": 0.03, "all methods but RPBE": {"on_each_member's_sign": {"agree": 2, "disagree": 0}, "on_each_pair's_order": {"agree": 1, "disagree": 0}}, "all methods": {"on_each_member's_sign": {"agree": 2, "disagree": 0}, "on_each_pair's_order": {"agree": 1, "disagree": 0}}, "HSE06-D3(BJ) against r²SCAN+rVV10": {"on_each_member's_sign": {"agree": 2, "disagree": 0}, "on_each_pair's_order": {"agree": 1, "disagree": 0}, "mean_difference": -0.11, "mean_absolute_difference_as_percent_of_the_mean_size": 2.0, "mean_absolute_difference_in_changes_between_members_as_percent_of_their_mean_size": 2.4}, "rev-vdW-DF2 against r²SCAN+rVV10": {"on_each_member's_sign": {"agree": 2, "disagree": 0}, "on_each_pair's_order": {"agree": 1, "disagree": 0}, "mean_difference": -0.49, "mean_absolute_difference_as_percent_of_the_mean_size": 8.9, "mean_absolute_difference_in_changes_between_members_as_percent_of_their_mean_size": 7.3}, "ωB97M-V against r²SCAN+rVV10": {"on_each_member's_sign": {"agree": 2, "disagree": 0}, "on_each_pair's_order": {"agree": 1, "disagree": 0}, "mean_difference": 0.09, "mean_absolute_difference_as_percent_of_the_mean_size": 1.6, "mean_absolute_difference_in_changes_between_members_as_percent_of_their_mean_size": 0.0}, "RPBE against r²SCAN+rVV10": {"on_each_member's_sign": {"agree": 2, "disagree": 0}, "on_each_pair's_order": {"agree": 1, "disagree": 0}, "mean_difference": -1.43, "mean_absolute_difference_as_percent_of_the_mean_size": 25.9, "mean_absolute_difference_in_changes_between_members_as_percent_of_their_mean_size": 26.8}}}, {"quantity": "the energy of the whole removal from the bulk crystal, in eV", "methods_and_checks": ["A model of a step in thermal atomic layer etching. Materials and reagents are varied systematically, so this pair needn't be a known or workable etch. Each value is the energy of its equation's right side less the left, so a large positive one is a very unfavourable step. What isn't in square brackets is a gas. Each gas is the one written molecule, though some would condense or form dimers, as those of Al and Ga do strongly. Plane-wave PAW DFT, with no zero-point terms. Learned potentials proposed the structures, r²SCAN+rVV10 converged them, and any other method is a single point on those. RPBE has no dispersion term, so can put a state that dispersion binds, as it does a large adsorbed molecule, far too high. This sort of step hasn't been checked against measurements on surfaces. With two or more ligands on the atom, one search alone can miss a far lower form. "], "members": [{"member": "1", "note": "[Sr's share of the crystal] + NH₃ → SrF₂(NH₃).", "r²SCAN+rVV10": 3.77, "HSE06-D3(BJ)": 3.74, "rev-vdW-DF2": 3.39, "RPBE": 2.63, "ωB97M-V": 3.78}, {"member": "2", "note": "[Sr's share of the crystal] + 2 NH₃ → SrF₂(NH₃)₂.", "r²SCAN+rVV10": 2.95, "HSE06-D3(BJ)": 2.94, "rev-vdW-DF2": 2.63, "RPBE": 2.03, "ωB97M-V": 2.96}], "agreement": {"margin": 0.03, "all methods but RPBE": {"on_each_member's_sign": {"agree": 2, "disagree": 0}, "on_each_pair's_order": {"agree": 1, "disagree": 0}}, "all methods": {"on_each_member's_sign": {"agree": 2, "disagree": 0}, "on_each_pair's_order": {"agree": 1, "disagree": 0}}, "HSE06-D3(BJ) against r²SCAN+rVV10": {"on_each_member's_sign": {"agree": 2, "disagree": 0}, "on_each_pair's_order": {"agree": 1, "disagree": 0}, "mean_difference": -0.02, "mean_absolute_difference_as_percent_of_the_mean_size": 0.6, "mean_absolute_difference_in_changes_between_members_as_percent_of_their_mean_size": 2.4}, "rev-vdW-DF2 against r²SCAN+rVV10": {"on_each_member's_sign": {"agree": 2, "disagree": 0}, "on_each_pair's_order": {"agree": 1, "disagree": 0}, "mean_difference": -0.35, "mean_absolute_difference_as_percent_of_the_mean_size": 10.4, "mean_absolute_difference_in_changes_between_members_as_percent_of_their_mean_size": 7.3}, "ωB97M-V against r²SCAN+rVV10": {"on_each_member's_sign": {"agree": 2, "disagree": 0}, "on_each_pair's_order": {"agree": 1, "disagree": 0}, "mean_difference": 0.01, "mean_absolute_difference_as_percent_of_the_mean_size": 0.3, "mean_absolute_difference_in_changes_between_members_as_percent_of_their_mean_size": 0.0}, "RPBE against r²SCAN+rVV10": {"on_each_member's_sign": {"agree": 2, "disagree": 0}, "on_each_pair's_order": {"agree": 1, "disagree": 0}, "mean_difference": -1.03, "mean_absolute_difference_as_percent_of_the_mean_size": 30.7, "mean_absolute_difference_in_changes_between_members_as_percent_of_their_mean_size": 26.8}}}]}